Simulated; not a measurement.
{"material": "Pmmn CuTe(001) on I4/mmm Bi₂O₂Se(101)", "family": "metals on semiconductors and insulators", "design": {"substrate": "Bi2O2Se", "film": "CuTe", "fit": 1}, "method": "One abrupt interface between two stoichiometric slabs in vacuum, at 0 K, with the film strained to the substrate. Indices are on the axes of each space group's standard setting. Each crystal was relaxed beforehand in r²SCAN+rVV10 in VASP. The learned potential PET-MAD ranked its faces and endings, and with D3 chose the arrangement, and but for magnetic metals and some other magnets set the film's thinning and inner displacements and each slab's far face, which DFT holds as they are. r²SCAN+rVV10 in our DFT code (PAW, 480 eV, dipole correction) relaxed up to 6 Å on each side of the interface, and the same atoms of each slab alone, for up to three pairs of endings. The values are those of the pair with the highest work of separation less the cost of its two cuts, which is the potential's less what the bare slabs gain in DFT. Band edges are those of the unstrained bulk crystals in HSE06, plus any spin–orbit shift, lined up by the atoms' potentials in each slab's middle, and followed to the interface along any field there. The spin–orbit shifts of Bi₂O₂Se are HSE06's own, on that build. They're how far the whole zone's edges move, against the mean potential, when the coupling is turned on.", "check_against_measurements": {"summary": "The barriers were compared with published measurements on 249 pairs, whatever face was measured and with a pair's two barriers related by its measured gap, and were 0.45 eV off for electrons and 0.53 for holes (root mean square), with the largest misses on wide gaps. Their differences between two substrates under one metal beat predicting none, though for electrons only narrowly without the gaps of over 5 eV, but those between two metals on one substrate didn't: they were 0.44 eV off against 0.38, though 70% of those measured at 0.2 eV or more had the right sign. The works were compared with those of 62 pairs, mostly from liquid drops on ceramics or glass and then raised by 28% (the median by which the solid metals' calculated surface energies exceed their liquids' measured surface tensions), and were 0.76 J/m² too high on average, most of all on nitrides, SiC and diamond, and their differences were worse than predicting none (1.04 against 0.54 J/m²). The dipole is unchecked. Where two metals' barriers were calculated to differ by 0.65 eV or more, the measured difference was typically a third of that, so a ranking of metals is the calculation's, and may not hold in real contacts. The 25 electron barriers that were calculated at 0.6 eV or less, with 1.5 eV or more for holes, were 0.5 eV too low on average. About a fifth of the library was added after this comparison: most of its magnets, ordered alloys and semimetals, every crystal of over 24 atoms, and those with Pr, Nd or a noble gas. Eleven electron barriers with those metals, seven of them Cr's, were then 0.77 eV off, or 0.43 without Cr on BN, which was 2.2 eV too low. Three more were stopped unfinished.", "properties": {"electron barrier": {"bar": "missed, with an error in a change of substrate of 0.63 eV, against a bar of 0.40 and 1.31 for predicting no change", "least_change_taken_as_resolved": "0.65 eV"}, "hole barrier": {"bar": "missed, with an error in a change of substrate of 0.80 eV, against a bar of 0.40 and 1.71 for predicting no change", "least_change_taken_as_resolved": "0.8 eV"}}, "failed": {"a barrier's change between two metals on one substrate": "an error of 0.44 eV, against a bar of 0.40 and 0.38 for predicting no change", "work of separation": "an error in a change of 1.04 J/m², against a bar of 0.45 and 0.54 for predicting no change"}}, "known_limit": "Against measurements of liquid metals on crystals with a gap, this method's works of separation did worse than predicting no change. They are those of ideal, clean faces, and can be many times the measured ones, above all on diamond, SiC and nitrides. Our DFT code often warns that a k-mesh, which is shifted off Γ, lacks the crystal's symmetry. For 107 bulk crystals with that warning, the HSE06 gaps were within 0.1 eV of VASP's. Its effect on the slabs is untested.", "warnings": ["Nothing tests how far the two crystals would react in time, or whether this interface could be grown. Other faces, endings or oxygen contents can give very different values."], "caution": "Some of these results are doubtful; see the notes after them.", "substrate": {"formula": "Bi2O2Se", "space_group": "I4/mmm", "lattice_lengths_A": [3.884, 3.884, 12.224], "face": "(101)", "cells_in_the_ending": 1, "outer_planes_before_relaxing": "Bi, O at 0.4 Å, Se at 1.3 Å, O at 2.2 Å", "on_the_relaxed_bare_face": "each element's outermost atom lies at a depth of 0.0 Å for Bi, 0.2 Å for O and 1.1 Å for Se", "hse06_gap_eV": 0.86, "r2scan_rvv10_gap_without_spin_orbit_coupling_eV": 0.85, "spin_orbit_coupling_included": true, "bare_ionisation_energy_eV": 4.84, "bare_electron_affinity_eV": 3.98}, "film": {"formula": "CuTe", "space_group": "Pmmn", "lattice_lengths_A": [3.195, 3.984, 7.101], "face": "(001)", "cells_in_the_ending": 1, "outer_planes_before_relaxing": "Te, Cu at 1.7 Å, Cu at 2.2 Å", "on_the_relaxed_bare_face": "each element's outermost atom lies at a depth of 0.0 Å for Te and 1.7 Å for Cu", "note": "The lattice lengths are the unstrained crystal's, and the bare levels the strained film's.", "bare_work_function_eV": 4.66}, "fit": "4 cells of CuTe(001) on 2 of Bi₂O₂Se(101), with [010] along [010], in 49.8 Å² and 92 atoms; the film is strained by +0.4% and −2.5% in the plane and +1.0% along its normal", "values": {"electron_barrier_eV": 0.55, "hole_barrier_eV": 0.3, "work_of_separation_J_per_m2": 0.32, "shortest_distance_across_A": 3.32, "interface_dipole_eV": 0.12}, "standard_errors": {"electron_barrier_eV": 0.2, "hole_barrier_eV": 0.2, "interface_dipole_eV": 0.2}, "definitions": {"electron_barrier_eV": "The substrate's conduction edge less the Fermi level.", "hole_barrier_eV": "The Fermi level less the substrate's valence edge.", "work_of_separation_J_per_m2": "The energy to part the interface into two relaxed slabs, with the film still strained.", "shortest_distance_across_A": "The shortest distance between an atom of the substrate and one of the film.", "interface_dipole_eV": "How far joining raises the film's levels against the substrate's, from where a common vacuum level puts them.", "standard_errors": "Rough allowances for tied endings, a field in a slab, charge in r²SCAN's bands or a semimetal's gap on the k-mesh. They aren't statistical, and leave out the method's own error."}, "search": ["the learned potential PET-MAD, with D3's dispersion, relaxed 32 placings, and has a work of separation of 0.36 J/m² for this one", "Bi₂O₂Se ends, before relaxing and in one cell of its face, in Bi, O at 0.4 Å, Se at 1.3 Å, O at 2.2 Å", "CuTe ends, before relaxing and in one cell of its face, in Te, Cu at 1.7 Å, Cu at 2.2 Å"], "other_endings": [], "bonding": "shortest distance across 3.32 Å (Te–O, the film's atom first); contacts within 1.17 times their covalent radii and 0.7 Å of both atoms' shortest: none", "structure": {"cell_A": [[3.884, 0.0, 0.0], [0.0, 12.826, 0.0], [0.0, 0.0, 48.0]], "symbols": "Bi O Se O Bi Bi O Se O Bi Bi O Se O Bi Bi O Se O Bi Bi O Se O Bi Bi O Se O Bi Bi O Se O Bi Bi O Se O Bi Bi O Se O Bi Bi O Se O Bi Bi O Se O Bi Bi O Se O Bi Te Cu Cu Te Te Cu Cu Te Te Cu Cu Te Te Cu Cu Te Te Cu Cu Te Te Cu Cu Te Te Cu Cu Te Te Cu Cu Te", "substrate_atoms": 60, "positions_from_the_learned_potential_A": [[3.87, 1.36, 6.65], [1.94, 2.59, 6.83], [0.01, 5.84, 7.75], [3.88, 2.23, 8.63], [1.94, 3.43, 8.84], [3.88, 0.46, 10.23], [1.94, 1.75, 10.51], [3.88, 4.71, 11.43], [3.88, 1.2, 12.36], [1.94, 2.41, 12.74], [1.94, 5.83, 13.83], [1.94, 0.62, 14.21], [3.88, 3.53, 15.14], [3.88, 0.03, 16.06], [1.94, 1.23, 16.44], [1.94, 4.65, 17.53], [3.88, 5.85, 17.91], [3.88, 2.35, 18.84], [1.94, 5.27, 19.76], [1.94, 0.05, 20.15], [1.94, 3.48, 21.23], [3.88, 4.68, 21.61], [3.88, 1.16, 22.46], [1.94, 4.13, 23.45], [0.03, 5.41, 23.76], [1.95, 2.44, 25.13], [0.0, 3.64, 25.32], [3.88, 0.07, 26.17], [1.94, 3.26, 27.12], [0.06, 4.51, 27.33], [1.93, 7.77, 6.65], [3.88, 9.01, 6.83], [1.95, 12.25, 7.75], [1.94, 8.64, 8.63], [3.88, 9.84, 8.84], [1.94, 6.87, 10.23], [0.0, 8.17, 10.51], [1.94, 11.12, 11.43], [1.94, 7.62, 12.36], [3.88, 8.82, 12.74], [3.88, 12.24, 13.83], [3.88, 7.03, 14.21], [1.94, 9.94, 15.14], [1.94, 6.44, 16.06], [3.88, 7.64, 16.44], [3.88, 11.06, 17.53], [1.94, 12.27, 17.91], [1.94, 8.77, 18.84], [3.88, 11.68, 19.76], [3.88, 6.47, 20.15], [3.88, 9.89, 21.23], [1.94, 11.09, 21.61], [1.93, 7.58, 22.48], [3.88, 10.54, 23.45], [1.95, 11.82, 23.75], [0.01, 8.87, 25.14], [1.94, 10.05, 25.3], [1.91, 6.44, 26.21], [3.88, 9.73, 27.13], [1.95, 10.97, 27.31], [3.86, 1.61, 41.35], [1.92, 1.62, 39.64], [3.86, 0.02, 39.16], [1.92, 0.01, 37.47], [3.86, 1.63, 34.33], [1.92, 1.63, 32.64], [3.86, 0.04, 32.15], [1.91, 0.06, 30.45], [3.86, 4.82, 41.35], [1.92, 4.82, 39.64], [3.86, 3.22, 39.16], [1.92, 3.22, 37.47], [3.86, 4.83, 34.32], [1.92, 4.84, 32.62], [3.86, 3.23, 32.16], [1.92, 3.23, 30.45], [3.86, 8.03, 41.35], [1.92, 8.03, 39.64], [3.86, 6.43, 39.16], [1.92, 6.42, 37.47], [3.86, 8.02, 34.31], [1.92, 7.96, 32.63], [3.86, 6.4, 32.11], [1.92, 6.42, 30.4], [3.86, 11.23, 41.35], [1.92, 11.24, 39.64], [3.86, 9.64, 39.16], [1.92, 9.63, 37.47], [3.86, 11.24, 34.3], [1.92, 11.27, 32.6], [3.86, 9.62, 32.17], [1.91, 9.59, 30.48]], "relaxed_positions_A": [[3.87, 1.36, 6.65], [1.94, 2.59, 6.83], [0.01, 5.84, 7.75], [3.88, 2.23, 8.63], [1.94, 3.43, 8.84], [3.88, 0.46, 10.23], [1.94, 1.75, 10.51], [3.88, 4.71, 11.43], [3.88, 1.2, 12.36], [1.94, 2.41, 12.74], [1.94, 5.83, 13.83], [1.94, 0.62, 14.21], [3.88, 3.53, 15.14], [3.88, 0.03, 16.06], [1.94, 1.23, 16.44], [1.94, 4.65, 17.53], [3.88, 5.85, 17.91], [3.88, 2.35, 18.84], [1.94, 5.27, 19.76], [1.94, 0.05, 20.15], [1.94, 3.48, 21.23], [3.88, 4.68, 21.61], [3.88, 1.16, 22.5], [1.94, 4.14, 23.47], [0.0, 5.42, 23.74], [1.94, 2.48, 25.15], [0.0, 3.66, 25.35], [3.89, 0.07, 26.26], [1.94, 3.28, 27.15], [0.0, 4.54, 27.34], [1.93, 7.77, 6.65], [3.88, 9.01, 6.83], [1.95, 12.25, 7.75], [1.94, 8.64, 8.63], [3.88, 9.84, 8.84], [1.94, 6.87, 10.23], [0.0, 8.17, 10.51], [1.94, 11.12, 11.43], [1.94, 7.62, 12.36], [3.88, 8.82, 12.74], [3.88, 12.24, 13.83], [3.88, 7.03, 14.21], [1.94, 9.94, 15.14], [1.94, 6.44, 16.06], [3.88, 7.64, 16.44], [3.88, 11.06, 17.53], [1.94, 12.27, 17.91], [1.94, 8.77, 18.84], [3.88, 11.68, 19.76], [3.88, 6.47, 20.15], [3.88, 9.89, 21.23], [1.94, 11.09, 21.61], [1.94, 7.58, 22.51], [3.88, 10.55, 23.47], [1.94, 11.84, 23.73], [0.0, 8.9, 25.13], [1.94, 10.06, 25.31], [1.94, 6.44, 26.28], [3.89, 9.71, 27.14], [1.95, 10.97, 27.3], [3.86, 1.59, 41.39], [1.92, 1.59, 39.69], [3.86, -0.01, 39.21], [1.92, -0.01, 37.51], [3.86, 1.62, 34.34], [1.92, 1.65, 32.67], [3.86, 0.03, 32.18], [1.92, 0.04, 30.5], [3.86, 4.8, 41.39], [1.92, 4.8, 39.69], [3.86, 3.2, 39.21], [1.92, 3.2, 37.51], [3.86, 4.79, 34.35], [1.92, 4.8, 32.66], [3.86, 3.24, 32.16], [1.92, 3.19, 30.47], [3.86, 8.0, 41.39], [1.92, 8.01, 39.69], [3.86, 6.41, 39.21], [1.92, 6.4, 37.51], [3.86, 7.96, 34.33], [1.92, 7.9, 32.66], [3.86, 6.34, 32.13], [1.92, 6.37, 30.44], [3.86, 11.21, 41.39], [1.92, 11.21, 39.69], [3.86, 9.61, 39.21], [1.92, 9.61, 37.51], [3.86, 11.21, 34.3], [1.92, 11.23, 32.61], [3.86, 9.57, 32.21], [1.91, 9.54, 30.54]], "largest_force_eV_per_A": 0.019}, "notes_on_the_results": {"warnings": ["The Fermi level has reached r²SCAN's own valence band, whose carriers hold it back, so the barriers are less sure. The edges are read just behind the relaxed atoms.", "The comparison with measurements had no search of the whole zone, and took every spin–orbit shift from r²SCAN, so it doesn't test how the edges of Bi₂O₂Se are found here."]}, "run_times": ["structure search with the learned potential PET-MAD and D3 (92 atoms): 219 s on 16 vCPUs (AMD EPYC).", "r²SCAN+rVV10 potentials and edges of a bulk crystal in our DFT code (5 atoms): 5 s on 16 vCPUs (AMD EPYC).", "HSE06 band edges of a bulk crystal in our DFT code (5 atoms): 6 s on 16 vCPUs (AMD EPYC).", "r²SCAN+rVV10 relaxation of a slab in our DFT code, 3 runs (32 to 92 atoms): 56 to 400 s each on 16 vCPUs (AMD EPYC, Intel Xeon).", "r²SCAN+rVV10 single point of a slab in our DFT code, 3 runs (32 to 92 atoms): 47 to 745 s each on 16 vCPUs (AMD EPYC).", "HSE06 band edges of Bi₂O₂Se, at listed points and over the zone, in our DFT code (5 atoms): 14 s on 16 vCPUs (AMD EPYC).", "HSE06 band edges of Bi₂O₂Se over the zone, without and with spin–orbit coupling, each started from r²SCAN, in our DFT code (5 atoms): 34 s on 16 vCPUs (Intel Xeon)."]}